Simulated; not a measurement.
{"material": "amorphous Sr₃₇Al₂₁Si₂₁Ta₂₁ oxide", "family": "silicate, aluminate and oxynitride glasses", "design": {"Al": 21, "Mg": 0, "Sr": 37, "La": 0, "Y": 0, "Sc": 0, "Ta": 21, "Ti": 0, "nitrogen": 0}, "nominal_atomic_percent": {"Sr": 14.07, "Al": 7.99, "Si": 7.99, "Ta": 7.99, "O": 61.98}, "method": "One small cell of this glass, which a learned potential quenched from the melt. r²SCAN in the DFT code relaxed the atoms without spin, in a cell whose volume the potential had set, and HSE06 was run on the result. A gap lies between a cell's highest filled and lowest empty levels at Γ, so tail and defect states count. The formation energy is from the elements' crystals and O₂ and N₂ molecules, with no correction. The quench is many orders of magnitude faster than any real melt's, and the glass has no hydrogen or pores, so a deposited film may be denser or lighter. This composition may crystallise or unmix when it is really melted.", "check_against_measurements": "None of these values has been checked against measurements.", "atoms_in_the_cell": {"Al": 6, "O": 47, "Si": 6, "Sr": 11, "Ta": 6}, "shows_crystalline_order": false, "formation_energy_ev_per_atom": -3.164, "r2scan_gap_ev": 4.126, "hse06_gap_ev": 5.277, "relaxation": {"converged": true, "steps": 10, "energy_change_ev": -0.189, "largest_force_left_ev_per_angstrom": 0.033}, "structure_from_the_learned_potential": {"cubic_cell_side_angstrom": 10.423, "positions_angstrom": {"Al": [[8.611, 7.842, 6.486], [1.917, 2.018, 10.153], [0.706, 2.525, 4.452], [10.064, 4.835, 2.318], [0.992, 4.723, 10.026], [9.422, 1.824, 0.025]], "O": [[2.084, 6.094, 9.157], [0.706, 3.464, 6.055], [1.799, 0.342, 9.71], [9.236, 2.614, 4.42], [7.935, 10.386, 4.41], [7.239, 2.005, 2.555], [10.309, 4.803, 8.63], [2.33, 3.007, 8.771], [8.365, 4.31, 2.219], [2.426, 2.08, 4.914], [0.648, 8.012, 4.902], [7.939, 2.735, 0.043], [9.263, 6.226, 6.774], [6.33, 1.356, 7.328], [2.582, 1.962, 1.406], [4.984, 0.069, 5.222], [2.408, 4.472, 0.814], [3.802, 1.348, 7.155], [9.508, 0.768, 9.053], [3.427, 4.149, 6.599], [1.913, 8.706, 7.604], [3.665, 3.734, 3.015], [0.931, 3.597, 2.916], [9.449, 9.132, 7.334], [5.208, 7.874, 2.307], [6.86, 7.711, 6.936], [0.401, 2.874, 0.058], [7.851, 5.973, 8.973], [4.363, 8.179, 8.568], [9.42, 0.786, 1.458], [3.133, 8.238, 0.661], [5.702, 5.485, 4.652], [5.238, 5.807, 9.428], [0.635, 8.508, 9.786], [8.071, 3.93, 7.314], [0.364, 0.808, 3.819], [9.985, 5.901, 3.696], [6.879, 8.509, 9.781], [5.872, 3.778, 1.104], [1.008, 0.884, 7.067], [0.032, 5.582, 0.831], [5.287, 2.695, 5.203], [9.834, 8.304, 2.473], [4.903, 10.269, 1.053], [3.242, 9.603, 2.946], [2.954, 5.83, 4.547], [8.457, 7.677, 4.734]], "Si": [[8.902, 5.157, 7.981], [5.153, 1.361, 6.183], [4.188, 8.996, 1.754], [2.362, 3.452, 2.056], [7.331, 3.262, 1.488], [9.905, 7.558, 3.899]], "Sr": [[1.141, 9.856, 1.713], [8.017, 4.792, 4.866], [6.173, 3.656, 8.894], [1.323, 6.021, 6.323], [8.69, 1.497, 6.723], [9.025, 7.474, 0.347], [4.512, 5.718, 1.408], [2.222, 9.895, 5.228], [5.232, 10.412, 9.166], [6.1, 8.423, 4.507], [4.726, 1.407, 2.965]], "Ta": [[2.501, 7.859, 9.258], [4.164, 4.486, 4.832], [8.865, 1.058, 3.315], [6.165, 7.246, 8.685], [0.448, 9.973, 8.383], [2.237, 2.565, 6.902]]}}, "structure_relaxed_by_dft": {"cubic_cell_side_angstrom": 10.423, "positions_angstrom": {"Al": [[8.594, 7.84, 6.478], [1.879, 2.007, 10.165], [0.733, 2.535, 4.46], [10.086, 4.856, 2.344], [0.953, 4.74, 10.047], [9.409, 1.777, 0.041]], "O": [[2.096, 6.118, 9.148], [0.735, 3.441, 6.081], [1.759, 0.337, 9.717], [9.249, 2.654, 4.448], [7.982, 0.017, 4.445], [7.258, 2.042, 2.583], [10.304, 4.856, 8.634], [2.338, 2.973, 8.789], [8.4, 4.315, 2.208], [2.463, 2.117, 4.903], [0.651, 8.032, 4.894], [7.931, 2.7, 0.061], [9.239, 6.215, 6.742], [6.334, 1.334, 7.333], [2.558, 1.96, 1.408], [5.021, 0.046, 5.202], [2.385, 4.478, 0.804], [3.801, 1.329, 7.106], [9.488, 0.727, 9.063], [3.444, 4.144, 6.63], [1.909, 8.704, 7.613], [3.689, 3.741, 2.962], [0.951, 3.61, 2.916], [9.468, 9.099, 7.338], [5.225, 7.87, 2.294], [6.852, 7.718, 6.922], [0.364, 2.877, 0.051], [7.832, 5.994, 8.942], [4.35, 8.176, 8.542], [9.427, 0.758, 1.476], [3.17, 8.223, 0.654], [5.638, 5.469, 4.644], [5.216, 5.777, 9.383], [0.642, 8.504, 9.799], [8.093, 3.921, 7.328], [0.377, 0.839, 3.821], [9.997, 5.89, 3.748], [6.8, 8.422, 9.834], [5.919, 3.84, 1.1], [1.011, 0.876, 7.079], [0.018, 5.615, 0.848], [5.29, 2.679, 5.22], [9.814, 8.268, 2.472], [4.908, 10.272, 1.035], [3.272, 9.597, 2.945], [2.898, 5.758, 4.578], [8.448, 7.689, 4.722]], "Si": [[8.892, 5.18, 7.974], [5.178, 1.336, 6.166], [4.217, 9.002, 1.757], [2.366, 3.452, 2.041], [7.353, 3.278, 1.497], [9.904, 7.549, 3.907]], "Sr": [[1.137, 9.831, 1.729], [7.966, 4.788, 4.862], [6.192, 3.671, 8.911], [1.296, 6.036, 6.322], [8.708, 1.549, 6.745], [8.997, 7.493, 0.331], [4.496, 5.752, 1.337], [2.267, 9.911, 5.218], [5.251, 10.383, 9.151], [6.108, 8.407, 4.496], [4.742, 1.399, 2.97]], "Ta": [[2.474, 7.879, 9.277], [4.124, 4.444, 4.802], [8.885, 1.104, 3.334], [6.114, 7.231, 8.658], [0.448, 9.978, 8.355], [2.287, 2.61, 6.902]]}}, "run_times": ["a learned potential's quench at 7 K/ps in LAMMPS, 4 melts to a run, 4 runs (400 to 402 atoms): 3,034 to 3,207 s each on 4 vCPUs (AMD EPYC).", "a learned potential's quench of 6 small cells in LAMMPS (79 atoms): 214 s on 4 vCPUs (AMD EPYC).", "r²SCAN relaxation, 6 runs (76 to 84 atoms): 31 to 69 s each on 16 vCPUs (AMD EPYC, Intel Xeon).", "r²SCAN single point, 6 runs (76 to 84 atoms): 6 to 16 s each on 16 vCPUs (AMD EPYC, Intel Xeon).", "HSE06 single point, 6 runs (76 to 84 atoms): 13 to 59 s each on 16 vCPUs (AMD EPYC, Intel Xeon)."]}